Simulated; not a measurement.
{"formula": "Pt8In2Bi", "space_group": "P4/mmm", "property": "plasma frequency and Fermi velocity", "method": {"name": "r²SCAN", "program": "The DFT code and BoltzTraP2 26.3.1", "known_error": "In our tests on 28 metals, its plasma frequencies missed the measured ones by 13% in the median and were mostly too high, most of all in the magnets Fe and FeSn, at 1.7 and 2.6 times the measured."}, "notes": ["BoltzTraP2 interpolated the bands from 1734 irreducible k-points. The sums over the Fermi surface are at 300 K, without spin–orbit coupling. The plasma frequency is Drude's, unscreened. All electrons are taken to have one mean free path λ, which isn't calculated. Correlations that make electrons heavier are left out."], "values": {"plasma_frequency_eV": 3.23, "rms_fermi_velocity_1e5_m_per_s": 3.78, "resistivity_times_mean_free_path_1e-16_ohm_m2": 21.4, "lowest_plasma_frequency_eV": 3.08, "highest_plasma_frequency_eV": 3.31, "resistivity_times_mean_free_path_along_best_axis_1e-16_ohm_m2": 19.8, "resistivity_times_mean_free_path_along_worst_axis_1e-16_ohm_m2": 25.3}, "structure": {"cell": {"a": 4.018, "c": 11.892}, "sites": [["Pt", "2e", 0, 0.5, 0.5], ["Pt", "2g", 0, 0, 0.3322], ["Pt", "4i", 0, 0.5, 0.1641], ["In", "2h", 0.5, 0.5, 0.3315], ["Bi", "1a", 0, 0, 0]], "relaxed_in": "r²SCAN", "starting_structure": "a guess, made by putting other elements into another crystal's structure, and relaxing or resizing it with learned potentials"}, "ground_state": {"method": "r²SCAN", "program": "dft", "energy_above_hull_meV_per_atom": 31, "magnetic_order": "none"}, "notes_on_the_results": {"notes": ["The plasma frequency is 3.31 eV in the ab plane and 3.08 along c, with a root mean square of 3.23. On their own k-mesh, these sums have 0.49 states per eV and atom at the Fermi level.", "The resistivity times λ is 19.8 × 10⁻¹⁶ Ω m² in the ab plane and 25.3 along c, with a harmonic mean of 21.4."]}, "run_times": {"this_property": ["r²SCAN single point with band energies (11 atoms, 256 k-points, bands at 50 k-points): 36 s on 4 vCPUs (Intel Xeon).", "r²SCAN single point with band energies, 9 runs (11 atoms, 256 k-points): from 13 s (bands at 115 k-points) to 33 s (bands at 320 k-points) on 16 vCPUs, summing to 3.3 min.", "BoltzTraP2, band interpolation and Boltzmann transport, 5 runs (11 atoms, 9 bands): from 4 s (50 irreducible k-points) to 24 s (1,734 irreducible k-points) on 4 vCPUs (Intel Xeon), summing to 49 s.", "Together these used 59 vCPU-minutes."]}}